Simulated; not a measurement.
{"formula": "Rb2Pb2(CO3)3", "space_group": "I2_13", "property": "orbital make-up of the electronic states", "method": {"name": "r²SCAN, with Löwdin's projections of the states", "program": "our DFT code", "known_error": "In our tests on 61 crystals, our DFT code and VASP agreed within 0.05 eV on a centre and 1 point on a share nine times in ten, but another choice of orbitals often changes a share by 10 to 60% of itself, and typically moves a centre by 0.1 eV, or by 0.3 for an early metal's d and 0.7 for a metal's p."}, "notes": ["Our DFT code projects the states on free atoms' orbitals, made orthogonal by Löwdin's method, and our own script averages over energy, so counts and shares are approximate.", "A shell's centre is the mean energy of the middle 80% of its filled states, over all its element's atoms, and its marks are the means around their 10% and 90% points. Its count includes its share of the bonds, so a formally empty shell has one too.", "What a shell has below the lowest energy that is counted, as in the 2s bands of N, O and F, is left out, so its count can be short.", "Energies are from the valence-band top, and states are counted down to −12 eV, or −17 for Rb 4p and Pb 6s. A shell may have gaps between its marks, so its centre is a mean and needn't be a level. Weight in a distant band can pull a mark far out, and the centre too.", "The shares of the highest filled and the lowest empty state are means over any states that are degenerate with them. Those within 0.3 eV can differ, since a flatter band nearby can outweigh that state.", "The rest of the states lies in shells that aren't named, such as most elements' outer s, or in no orbital, as between the atoms. Most metals' empty p shells aren't projected on, so their neighbours' counts and shares take in part of that weight.", "These states are calculated without spin–orbit coupling, which would split Pb 6p and Rb 4p.", "The remaining notes are on the crystal's structure and ground state.", "The gap in r²SCAN is typically 20 to 30% too narrow, by our tests.", "With spin–orbit coupling a gap in r²SCAN is usually too narrow, so it needn't be nearer the real one than the gap without."], "values": {"filled_shells": {"Rb 4p": {"electrons_per_atom": 6.0, "centre_eV": -10.0, "lower_mark_eV": -10.2, "upper_mark_eV": -9.3}, "Pb 6s": {"electrons_per_atom": 1.9, "centre_eV": -5.47, "lower_mark_eV": -8.7, "upper_mark_eV": -0.9}, "Pb 6p": {"electrons_per_atom": 0.9, "centre_eV": -4.02, "lower_mark_eV": -8.3, "upper_mark_eV": -1.5}, "C 2p": {"electrons_per_atom": 1.4, "centre_eV": -6.2, "lower_mark_eV": -7.3, "upper_mark_eV": -5.5}, "O 2p": {"electrons_per_atom": 4.8, "centre_eV": -3.42, "lower_mark_eV": -7.4, "upper_mark_eV": -0.8}}, "shares_within_0.3_eV_of_the_valence_band_top_percent": {"O 2p": 81, "Pb 6s": 15, "Pb 6p": 3, "the rest": 1}, "shares_within_0.3_eV_of_the_conduction_band_bottom_percent": {"Pb 6p": 62, "C 2p": 8, "O 2p": 7, "Pb 6s": 1, "the rest": 22}, "shares_of_the_highest_filled_state_percent": {"O 2p": 81, "Pb 6s": 16, "Pb 6p": 2, "the rest": 1}, "shares_of_the_lowest_empty_state_percent": {"Pb 6p": 57, "C 2p": 8, "O 2p": 6, "the rest": 28}}, "structure": {"cell": {"a": 9.911}, "sites": [["Rb", "8a", 0.3169, 0.3169, 0.3169], ["Pb", "8a", 0.0432, 0.0432, 0.0432], ["C", "12b", 0.3361, 0, 0.25], ["O", "12b", 0.466, 0, 0.25], ["O", "24c", 0.0275, 0.3598, 0.272]], "relaxed_in": "r²SCAN", "starting_structure": "a guess, made by putting other elements into another crystal's structure, and relaxing or resizing it with learned potentials"}, "ground_state": {"method": "r²SCAN", "program": "our DFT code", "energy_above_hull_meV_per_atom": 0, "magnetic_order": "none"}, "notes_on_the_results": {"notes": ["The highest energy at which Rb 4p holds most of the states is −9.75 eV, and the next band begins 0.35 eV above that."]}, "run_times": {"this_property": ["Our DFT code, r²SCAN single point with density of states (32 atoms, 4×4×4 k-mesh, 8×8×8 k-mesh for the density of states): 59 s on 16 vCPUs (Intel Xeon)."]}}